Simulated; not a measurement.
{"formula": "Ti3N2", "space_group": "R-3m", "property": "plasma frequency and Fermi velocity", "method": {"name": "r²SCAN", "program": "The DFT code and BoltzTraP2 26.3.1", "known_error": "In our tests on 28 metals, its plasma frequencies missed the measured ones by 13% in the median and were mostly too high, most of all in the magnets Fe and FeSn, at 1.7 and 2.6 times the measured."}, "notes": ["BoltzTraP2 interpolated the bands from 3000 irreducible k-points. The sums over the Fermi surface are at 300 K, without spin–orbit coupling. The plasma frequency is Drude's, unscreened. All electrons are taken to have one mean free path λ, which isn't calculated. Correlations that make electrons heavier are left out."], "structure": {"cell": {"a": 2.997, "c": 21.503}, "sites": [["Ti", "3a", 0, 0, 0], ["Ti", "6c", 0, 0, 0.2221], ["N", "6c", 0, 0, 0.391]], "relaxed_in": "r²SCAN", "starting_structure": "a guess, made by putting other elements into another crystal's structure, and relaxing or resizing it with learned potentials"}, "values": {"plasma_frequency_eV": 2.8, "rms_fermi_velocity_1e5_m_per_s": 3.09, "resistivity_times_mean_free_path_1e-16_ohm_m2": 20.6, "lowest_plasma_frequency_eV": 2.5, "highest_plasma_frequency_eV": 3.31, "resistivity_times_mean_free_path_along_best_axis_1e-16_ohm_m2": 16.0, "resistivity_times_mean_free_path_along_worst_axis_1e-16_ohm_m2": 24.1}, "ground_state": {"method": "r²SCAN", "program": "dft", "energy_above_hull_meV_per_atom": 10, "magnetic_order": "none"}, "notes_on_the_results": {"notes": ["The plasma frequency is 2.50 eV in the ab plane and 3.31 along c, with a root mean square of 2.80.", "The resistivity times λ is 24.1 × 10⁻¹⁶ Ω m² in the ab plane and 16.0 along c, with a harmonic mean of 20.6."]}, "run_times": {"this_property": ["r²SCAN single point with band energies, 5 runs (5 atoms, 1,024 k-points): from 8 s (bands at 169 k-points) to 10 s (bands at 320 k-points) on 4 vCPUs (AMD EPYC), summing to 44 s.", "r²SCAN single point with band energies, 2 runs (5 atoms, 1,024 k-points): 7 s (bands at 1,128 k-points) and 12 s (bands at 3,000 k-points) on 16 vCPUs (AMD EPYC).", "BoltzTraP2, band interpolation and Boltzmann transport, 4 runs (5 atoms, 4 bands): from 4 s (169 irreducible k-points) to 60 s (3,000 irreducible k-points) on 4 vCPUs (AMD EPYC), summing to 78 s.", "Together these used 13 vCPU-minutes."]}}